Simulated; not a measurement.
{"property": "ideal shear strength", "host": "Ge", "host_structure": "diamond-cubic", "load": "shear on (1 1 1) along [1 1 -2]", "guest": "S on 1 of 16 Ge sites", "cell": "Ge15S", "series": ["The ideal strength of diamond-cubic Ge in shear on (1 1 1) along [1 1 -2], with a guest on 1 of 16 Ge sites", "The ideal strength of diamond-cubic Ge in shear on (1 1 1) along [1 1 -2], by its share of S on Ge sites"], "definition": "The crystal's (1 1 1) planes, whose normal is z, are sheared evenly towards [1 1 -2], which is x, with its atoms and the other five stresses relaxed. The guests form an ordered, neutral superlattice, whether or not so much would dissolve. Its planes of guests can set the peak, so a random solution's strength may be quite different. The ideal strength is the first peak of the true stress against the engineering strain, along a path that keeps the cell's periodicity and the symmetry that the load leaves. It is an upper bound for a crystal with no defects, and real ones usually fail far below it.", "method": "r²SCAN, PBEsol and RPBE each relaxed the crystal and followed its own path, in VASP 6.6.1 (a patched build), in a cell of 16 atoms with 216 k-points and Gaussian smearing of 0.1 eV. All values are from plane waves to 600 eV and the PAW datasets Ge_d_GW and S_h. Stresses were corrected for the basis's Pulay stress. An optimiser of ours relaxed whatever the load's symmetry leaves free, until what was left should change the stress by about 1% or 0.02 GPa, though a point, even the peak, can be some 6% high where the crystal is about to give way. The highest point was then nudged, within that symmetry, and relaxed again more tightly. A fall of under 2% or 0.1 GPa isn't counted as a peak. The peak is the highest calculated point, so its strain can be off by half a step, and its stress can be about 2% low. HSE06 is a single point at r²SCAN's peak, on 8 k-points. Its stress is the slope of its energy along that path, with r²SCAN's change to the finer mesh added, so it only estimates its own peak. The runs had no spin, and at the highest stress a start from parallel moments found no lower state. With no load, the cell was also relaxed from a shake, which found nothing over 0.015 eV lower. It was then relaxed with each unlike bond of the guest pulled open by 1 Å, and with two open, which found nothing over 0.01 eV lower. The pure host's path, on its own usual k-mesh, was tested near its highest stress, and further back if it was unstable there. The test took the phonons by finite displacements (Phonopy), at the 16 wavevectors of a supercell of 32 atoms with 64 k-points, and long waves in every direction from the elastic constants under that stress. It misses instabilities at other wavevectors, and any that has healed by that strain. Wavevectors are in the conventional cell's reciprocal vectors. Gaps are those on the k-mesh. There is no spin–orbit coupling, zero-point motion or temperature.", "known_errors": "Values of this sort haven't been checked against measurements. In a sample of cases, a finer k-mesh with less smearing moved most peaks by under 1%, but several metals' by up to 7%. Where a curve pauses, the mesh can also decide whether that pause counts as the first peak, and so change the value severalfold. Single points in a second code, our DFT code, on the same structures gave most peak stresses within 2%, and all over 1 GPa within 6%. Where PBEsol's peak was estimated in the same way as HSE06's, as a test, it missed that functional's own by 1% at the median, but by over 10% in a few cases. With free carriers the first slope is less certain than the peak. On the finer mesh with less smearing it rose by 6% with B in Si, though it didn't move with Si in AlN.", "peak_stress_GPa": {"r2SCAN": 4.23, "PBEsol": 3.22, "RPBE": 3.5, "HSE06": 4.73}, "agreement": "The methods span 1.51 GPa, or 39% of their mean size.", "strain_at_the_peak_percent": {"r2SCAN": 28.0, "PBEsol": 28.0, "RPBE": 26.5}, "how_the_path_ends": {"r2SCAN and RPBE": "The stress passes through a smooth peak.", "PBEsol": "The stress falls steeply or the crystal gives way between the peak and a strain of 28.4%."}, "earlier_instability": "Whether a distortion that the path forbids sets in earlier wasn't tested. In r²SCAN, in the pure host, no tested phonon or long wave is clearly unstable at a strain of 24.5%, where the stress is 98% of its highest.", "pure_host_peak_stress_on_the_same_k_points_GPa": {"r2SCAN": 6.19, "PBEsol": 4.73, "RPBE": 4.94}, "change_from_the_pure_host_percent": {"r2SCAN": -31.7, "PBEsol": -32.1, "RPBE": -29.2}, "agreement_on_the_change": "The methods agree on the sign. They span 2.9 percentage points, or 9% of their mean size.", "unstrained_crystal": {"space_group": "F-43m (216)", "conventional_cell_to_which_the_indices_refer_as_a_mean_over_the_supercell": {"r2SCAN": {"a_ang": 5.71}, "PBEsol": {"a_ang": 5.705}, "RPBE": {"a_ang": 5.853}}, "volume_that_the_guest_adds_good_to_about_1_r2SCAN_ang3": 5.7, "structure_r2SCAN": {"cell_ang": [[-2.331, 4.038, 6.593], [-2.331, -4.038, 6.593], [4.662, 0.0, 6.593]], "atoms_ang": ["Ge 0.000 0.000 2.531", "Ge 2.336 0.000 3.293", "Ge 2.276 0.000 5.750", "Ge -1.168 -2.023 3.293", "Ge -1.138 -1.971 5.750", "Ge 1.168 -2.023 6.597", "Ge 1.163 -2.015 9.067", "Ge -1.168 2.023 3.293", "Ge -1.138 1.971 5.750", "Ge 1.168 2.023 6.597", "Ge 1.163 2.015 9.067", "Ge -2.336 0.000 6.597", "Ge -2.327 0.000 9.067", "Ge 0.000 0.000 9.890", "Ge 0.000 0.000 12.358", "S 0.000 0.000 0.000"]}}, "path_r2SCAN": {"columns": ["strain_percent", "stress_GPa", "energy_meV_per_atom", "volume_change_percent", "strain_along_z_percent", "the_Ge–S_bond_that_stretches_most_ang", "gap_eV"], "rows": ["0.0 | 0.0 | 0.0 | 0.0 | 0.0 | 2.531 | 0.0", "1.4 | 0.41 | 0.4 | 0.0 | 0.0 | 2.545 | 0.0", "3.5 | 0.97 | 2.5 | 0.1 | 0.1 | 2.568 | 0.0", "7.0 | 1.7 | 9.4 | -0.2 | 0.3 | 2.602 | 0.0", "10.5 | 2.3 | 19.7 | -0.5 | 0.5 | 2.635 | 0.0", "14.0 | 2.83 | 32.8 | -0.8 | 0.8 | 2.654 | 0.0", "17.5 | 3.33 | 48.6 | -1.2 | 0.9 | 2.669 | 0.0", "21.0 | 3.72 | 66.7 | -1.8 | 0.9 | 2.688 | 0.0", "24.5 | 4.08 | 86.7 | -2.2 | 0.9 | 2.713 | 0.0", "26.2 | 4.19 | 97.2 | -2.5 | 0.8 | 2.767 | 0.0", "28.0 | 4.23 | 107.8 | -2.7 | 0.6 | 2.84 | 0.0", "29.8 | 4.14 | 118.4 | -3.1 | 0.5 | 2.922 | 0.0", "31.5 | 4.02 | 128.6 | -3.5 | 0.3 | 2.977 | 0.0"]}, "path_PBEsol_strain_percent_and_stress_GPa": "0.0 0.0; 1.4 0.36; 3.5 0.84; 7.0 1.47; 10.5 2.0; 14.0 2.41; 17.5 2.77; 21.0 3.01; 24.5 3.17; 26.2 3.2; 28.0 3.22; 28.4 2.38", "path_RPBE_strain_percent_and_stress_GPa": "0.0 0.0; 1.4 0.34; 3.5 0.84; 7.0 1.57; 10.5 2.15; 14.0 2.61; 17.5 3.01; 21.0 3.3; 24.5 3.46; 26.5 3.5; 28.0 3.48; 29.8 3.38; 31.5 3.12", "at_the_highest_stress_r2SCAN": {"space_group": "Cm (8)", "stresses_xx_yy_zz_yz_xz_xy_GPa_tension_positive": [0.01, 0.0, 0.0, 0.0, 4.23, 0.0], "bonds_in_the_cell_with_their_lengths_unstrained_and_here_ang": ["1 Ge–S: 2.53 to 2.84", "2 Ge–Ge: 2.46 to 2.57", "2 Ge–Ge: 2.46 to 2.54", "3 Ge–Ge: 2.47 to 2.54", "2 Ge–Ge: 2.47 to 2.52", "3 Ge–Ge: 2.47 to 2.51", "4 Ge–Ge: 2.46 to 2.47", "4 more sets", "6 Ge–Ge: 2.47 to 2.43", "1 Ge–Ge: 2.46 to 2.42", "1 Ge–S: 2.53 to 2.44"], "structure": {"cell_ang": [[-0.395, 4.059, 6.636], [-0.395, -4.059, 6.636], [6.329, 0.0, 6.636]], "atoms_ang": ["Ge 0.741 0.000 2.586", "Ge 3.079 0.000 3.249", "Ge 3.826 0.000 5.552", "Ge -0.299 -2.083 3.400", "Ge 0.572 -2.040 5.815", "Ge 2.973 -2.022 6.631", "Ge 3.705 -2.026 9.027", "Ge -0.299 2.083 3.400", "Ge 0.572 2.040 5.815", "Ge 2.973 2.022 6.631", "Ge 3.705 2.026 9.027", "Ge -0.473 0.000 6.734", "Ge 0.359 0.000 9.098", "Ge 2.727 0.000 9.963", "Ge 3.530 0.000 12.353", "S -0.001 0.000 0.259"]}}, "gaps_there_on_HSE06's_mesh_eV": {"HSE06": 0.0, "r2SCAN": 0.0}, "run_times": ["r²SCAN relaxation of the crystal, in VASP, 2 runs (2 atoms): 35 to 154 s each on 16 vCPUs (AMD EPYC).", "r²SCAN relaxations of the crystal with its guest, in VASP (16 atoms): 3,247 s on 32 vCPUs (AMD EPYC).", "r²SCAN relaxation of the crystal, in VASP, 2 runs (16 atoms): 3,060 to 3,465 s each on 32 vCPUs (AMD EPYC).", "r²SCAN relaxations along the path, in VASP, 12 runs (16 atoms): 1,606 to 9,666 s each on 32 vCPUs (AMD EPYC, Intel Xeon).", "r²SCAN relaxations along the path, in VASP, 7 runs (2 atoms): 726 to 1,581 s each on 16 vCPUs (AMD EPYC, Intel Xeon).", "r²SCAN phonons and stiffness of the unstrained crystal, in VASP (32 atoms): 3,230 s on 32 vCPUs (AMD EPYC).", "r²SCAN phonons and stiffness of the strained crystal, in VASP (32 atoms): 5,854 s on 32 vCPUs (Intel Xeon).", "r²SCAN single point at the peak, and a trial of moments, in VASP (16 atoms): 1,593 s on 32 vCPUs (AMD EPYC).", "HSE06 single point at the peak, in VASP (16 atoms): 2,871 s on 32 vCPUs (AMD EPYC).", "r²SCAN single point at the peak, in VASP (16 atoms): 82 s on 32 vCPUs (AMD EPYC).", "PBEsol relaxation of the crystal, in VASP (16 atoms): 644 s on 32 vCPUs (AMD EPYC).", "PBEsol relaxations along the path, in VASP, 11 runs (16 atoms): 1,348 to 3,490 s each on 32 vCPUs (AMD EPYC, Intel Xeon).", "PBEsol relaxation of the crystal, in VASP (2 atoms): 47 s on 16 vCPUs (AMD EPYC).", "PBEsol relaxations along the path, in VASP (2 atoms): 526 s on 16 vCPUs (AMD EPYC).", "RPBE relaxation of the crystal, in VASP (16 atoms): 389 s on 32 vCPUs (AMD EPYC).", "RPBE relaxations along the path, in VASP, 9 runs (16 atoms): 1,242 to 3,323 s each on 32 vCPUs (AMD EPYC, Intel Xeon).", "RPBE relaxation of the crystal, in VASP (2 atoms): 286 s on 16 vCPUs (AMD EPYC).", "RPBE relaxations along the path, in VASP (2 atoms): 551 s on 16 vCPUs (AMD EPYC)."]}